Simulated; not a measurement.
{"material": "Cmce Bi₂TeO₆(010) on I4₁/a SrZnF₄(001)", "family": "junctions of semiconductors and insulators", "design": {"substrate": "SrZnF4", "film": "Bi2TeO6", "fit": 1}, "method": "One abrupt interface between two stoichiometric slabs in vacuum, at 0 K, with the film strained to the substrate. Indices are on the axes of each space group's standard setting. Each crystal was relaxed beforehand in r²SCAN+rVV10 in VASP. The learned potential PET-MAD ranked its faces and endings, and with D3 chose the arrangement, and but for magnetic metals and some other magnets set the film's thinning and inner displacements and each slab's far face, which DFT holds as they are. r²SCAN+rVV10 in our DFT code (PAW, 480 eV, dipole correction) relaxed up to 6 Å on each side of the interface, and the same atoms of each slab alone, for up to three pairs of endings. The values are those of the pair with the highest work of separation less the cost of its two cuts, which is the potential's less what the bare slabs gain in DFT. Band edges are those of the unstrained bulk crystals in HSE06, plus any spin–orbit shift from r²SCAN in VASP, lined up by the atoms' potentials in each slab's middle, and followed to the interface along any field there.", "check_against_measurements": {"summary": "The valence offsets were compared with published measurements on 103 pairs, whatever face was measured, and the conduction offsets on 40, many of them derived from measured gaps. They were 0.91 and 0.93 eV off (root mean square). Half of the valence offsets were within 0.38 eV, but 19 missed by over 1 eV, and the worst by 3.9 eV. Sorted afterwards, those with a face that is said to be made neutral by a partly filled plane, or with a warning of a field, did no better than predicting no change, and those with a gap of over 6 eV were about 1.2 eV off. The work and the dipole are unchecked. About a fifth of the library was added after this comparison: most of its magnets, ordered alloys and semimetals, every crystal of over 24 atoms, and those with Pr, Nd or a noble gas.", "properties": {"valence offset": {"bar": "missed, with a mean error in a change of 0.92 eV, against a bar of 0.35 and 1.76 for predicting no change", "least_change_taken_as_resolved": "0.95 eV"}, "conduction offset": {"bar": "missed, with a mean error in a change of 0.70 eV, against a bar of 0.35 and 1.42 for predicting no change", "least_change_taken_as_resolved": "0.95 eV"}}}, "known_limit": "Our DFT code often warns that a k-mesh, which is shifted off Γ, lacks the crystal's symmetry. For 107 bulk crystals with that warning, the HSE06 gaps were within 0.1 eV of VASP's. Its effect on the slabs is untested.", "warnings": ["Nothing tests how far the two crystals would react in time, or whether this interface could be grown. Other faces, endings or oxygen contents can give very different values."], "caution": "Some of these results are doubtful; see the notes after them.", "substrate": {"formula": "SrZnF4", "space_group": "I4_1/a", "lattice_lengths_A": [5.427, 5.427, 11.55], "face": "(001)", "cells_in_the_ending": 1, "outer_planes_before_relaxing": "F₂, SrZn at 1.0 Å, F₂ at 2.0 Å, F₂ at 2.9 Å", "on_the_relaxed_bare_face": "each element's outermost atom lies at a depth of 0.0 Å for F, 0.9 Å for Zn and 1.0 Å for Sr", "hse06_gap_eV": 7.66, "r2scan_rvv10_gap_without_spin_orbit_coupling_eV": 5.89, "spin_orbit_coupling_included": true, "bare_ionisation_energy_eV": 10.06, "bare_electron_affinity_eV": 2.41}, "film": {"formula": "Bi2TeO6", "space_group": "Cmce", "lattice_lengths_A": [5.362, 16.491, 5.373], "face": "(010)", "cells_in_the_ending": 1, "outer_planes_before_relaxing": "O₂, Bi₂ at 1.3 Å, O₂ at 2.3 Å (the cut goes through a plane of O₄, and leaves it partly filled, with O₂)", "on_the_relaxed_bare_face": "each element's outermost atom lies at a depth of 0.0 Å for O, 1.0 Å for Bi and 4.1 Å for Te", "note": "The lattice lengths are the unstrained crystal's, and the bare levels the strained film's.", "hse06_gap_eV": 2.97, "r2scan_rvv10_gap_without_spin_orbit_coupling_eV": 2.15, "spin_orbit_coupling_included": true, "bare_ionisation_energy_eV": 8.21, "bare_electron_affinity_eV": 5.24}, "fit": "1 cell of Bi₂TeO₆(010) on 1 of SrZnF₄(001), with [100] along [100], in 29.4 Å² and 96 atoms; the film is strained by +1.2% and +1.0% in the plane and −0.6% along its normal", "values": {"valence_offset_eV": 1.74, "conduction_offset_eV": -2.95, "work_of_separation_J_per_m2": 1.72, "shortest_distance_across_A": 2.03, "interface_dipole_eV": -0.11, "alignment": "straddling (type I), with the lower conduction edge in Bi₂TeO₆ and the higher valence edge in Bi₂TeO₆"}, "standard_errors": {}, "definitions": {"valence_offset_eV": "The film's valence edge less the substrate's.", "conduction_offset_eV": "The film's conduction edge less the substrate's.", "work_of_separation_J_per_m2": "The energy to part the interface into two relaxed slabs, with the film still strained.", "shortest_distance_across_A": "The shortest distance between an atom of the substrate and one of the film.", "interface_dipole_eV": "How far joining raises the film's levels against the substrate's, from where a common vacuum level puts them."}, "search": ["the learned potential PET-MAD, with D3's dispersion, relaxed 32 placings, and has a work of separation of 1.72 J/m² for this one", "SrZnF₄ ends, before relaxing and in one cell of its face, in F₂, SrZn at 1.0 Å, F₂ at 2.0 Å, F₂ at 2.9 Å", "Bi₂TeO₆ ends, before relaxing and in one cell of its face, in O₂, Bi₂ at 1.3 Å, O₂ at 2.3 Å (the cut goes through a plane of O₄, and leaves it partly filled, with O₂)"], "other_endings": [], "bonding": "shortest distance across 2.03 Å (O–Zn, the film's atom first); contacts within 1.17 times their covalent radii and 0.7 Å of both atoms' shortest: O–Zn 6.8 per nm² at 2.03–2.14 Å, Bi–F 6.8 per nm² at 2.34–2.35 Å, O–Sr 6.8 per nm² at 2.54–2.63 Å", "structure": {"cell_A": [[5.427, 0.0, 0.0], [0.0, 5.427, 0.0], [0.0, 0.0, 57.6]], "symbols": "F F Sr Zn F F F F Sr Zn F F F F Sr Zn F F F F Sr Zn F F F F Sr Zn F F F F Sr Zn F F F F Sr Zn F F O O Bi Bi O O O O Te Te O O O O Bi Bi O O O O Bi Bi O O O O Te Te O O O O Bi Bi O O O O Bi Bi O O O O Te Te O O O O Bi Bi O O", "substrate_atoms": 42, "positions_from_the_learned_potential_A": [[1.06, 4.15, 6.55], [4.37, 1.28, 6.54], [2.71, 2.71, 7.5], [5.43, 5.43, 7.44], [4.06, 4.49, 8.45], [1.38, 0.93, 8.44], [1.4, 3.59, 9.42], [4.04, 1.83, 9.41], [2.71, 5.42, 10.37], [5.43, 2.71, 10.39], [4.53, 4.09, 11.37], [0.9, 1.33, 11.37], [3.62, 1.35, 12.27], [1.8, 4.08, 12.27], [0.0, 0.0, 13.28], [2.71, 2.71, 13.28], [1.35, 1.8, 14.28], [4.08, 3.62, 14.28], [4.08, 0.91, 15.16], [1.35, 4.52, 15.16], [0.0, 2.71, 16.16], [2.71, 0.0, 16.16], [1.8, 1.37, 17.17], [3.62, 4.06, 17.17], [0.91, 4.06, 18.05], [4.52, 1.37, 18.05], [2.71, 2.71, 19.05], [0.0, 0.0, 19.05], [4.06, 4.52, 20.05], [1.37, 0.91, 20.05], [1.37, 3.62, 20.91], [4.05, 1.78, 20.93], [2.71, 5.41, 21.98], [0.04, 2.66, 21.88], [4.54, 4.01, 22.87], [0.78, 1.23, 22.92], [3.47, 1.34, 23.98], [1.88, 3.9, 23.76], [5.41, 5.23, 24.74], [2.65, 2.68, 25.15], [1.51, 1.2, 26.12], [4.19, 0.98, 26.49], [1.28, 1.4, 51.05], [3.99, 0.69, 51.06], [2.36, 0.03, 49.99], [5.07, 2.08, 50.0], [2.76, 1.84, 48.73], [0.0, 0.26, 48.74], [1.08, 3.55, 47.46], [3.79, 3.97, 47.4], [2.62, 2.4, 46.93], [5.35, 5.12, 46.93], [4.18, 1.24, 46.43], [1.48, 0.85, 46.48], [2.52, 2.82, 45.1], [5.39, 4.7, 45.1], [2.62, 5.04, 44.09], [5.34, 2.47, 44.08], [3.98, 3.76, 42.82], [1.26, 3.77, 42.81], [3.97, 1.04, 42.8], [1.27, 1.03, 42.81], [5.33, 5.2, 41.53], [2.62, 2.33, 41.54], [0.01, 1.99, 40.52], [2.56, 0.12, 40.52], [3.89, 3.67, 39.2], [1.16, 3.88, 39.11], [5.34, 2.41, 38.72], [2.62, 5.13, 38.72], [1.36, 1.15, 38.23], [4.08, 0.95, 38.33], [5.23, 2.82, 36.91], [2.68, 4.7, 36.91], [5.33, 5.04, 35.89], [2.63, 2.47, 35.89], [1.27, 3.76, 34.63], [3.97, 3.77, 34.62], [1.25, 1.04, 34.6], [3.98, 1.03, 34.62], [2.62, 5.2, 33.34], [5.33, 2.33, 33.35], [2.72, 1.99, 32.33], [5.27, 0.12, 32.33], [1.03, 3.55, 30.95], [3.74, 3.99, 30.91], [2.61, 2.4, 30.5], [5.31, 5.13, 30.5], [4.17, 1.28, 30.02], [1.46, 0.82, 30.08], [2.52, 2.85, 28.67], [5.24, 4.67, 28.67], [2.75, 4.9, 27.57], [0.03, 2.63, 27.57], [3.99, 3.67, 26.3], [1.33, 3.81, 26.36]], "relaxed_positions_A": [[1.06, 4.15, 6.55], [4.37, 1.28, 6.54], [2.71, 2.71, 7.5], [5.43, 5.43, 7.44], [4.06, 4.49, 8.45], [1.38, 0.93, 8.44], [1.4, 3.59, 9.42], [4.04, 1.83, 9.41], [2.71, 5.42, 10.37], [5.43, 2.71, 10.39], [4.53, 4.09, 11.37], [0.9, 1.33, 11.37], [3.62, 1.35, 12.27], [1.8, 4.08, 12.27], [0.0, 0.0, 13.28], [2.71, 2.71, 13.28], [1.35, 1.8, 14.28], [4.08, 3.62, 14.28], [4.08, 0.91, 15.16], [1.35, 4.52, 15.16], [0.0, 2.71, 16.16], [2.71, 0.0, 16.16], [1.8, 1.37, 17.17], [3.62, 4.06, 17.17], [0.91, 4.06, 18.05], [4.52, 1.37, 18.05], [2.71, 2.71, 19.05], [0.0, 0.0, 19.05], [4.06, 4.52, 20.05], [1.37, 0.91, 20.05], [1.37, 3.63, 20.91], [4.05, 1.78, 20.93], [2.72, 5.41, 21.97], [0.04, 2.66, 21.88], [4.53, 4.0, 22.88], [0.79, 1.23, 22.91], [3.48, 1.33, 23.97], [1.88, 3.89, 23.76], [5.42, 5.23, 24.72], [2.66, 2.68, 25.14], [1.52, 1.21, 26.1], [4.19, 0.99, 26.48], [1.25, 1.41, 51.02], [3.97, 0.7, 51.02], [2.34, 0.04, 49.96], [5.04, 2.08, 49.97], [2.73, 1.84, 48.7], [-0.02, 0.27, 48.7], [1.06, 3.56, 47.43], [3.77, 3.98, 47.36], [2.6, 2.4, 46.9], [5.33, 5.13, 46.9], [4.15, 1.25, 46.39], [1.45, 0.85, 46.44], [2.5, 2.83, 45.07], [5.37, 4.7, 45.07], [2.6, 5.04, 44.06], [5.32, 2.48, 44.05], [3.96, 3.76, 42.79], [1.23, 3.78, 42.78], [3.94, 1.05, 42.76], [1.25, 1.04, 42.78], [5.31, 5.2, 41.5], [2.59, 2.34, 41.51], [-0.01, 2.0, 40.49], [2.54, 0.13, 40.49], [3.86, 3.67, 39.17], [1.14, 3.88, 39.07], [5.31, 2.42, 38.68], [2.6, 5.13, 38.68], [1.34, 1.15, 38.2], [4.06, 0.96, 38.29], [5.21, 2.83, 36.87], [2.66, 4.7, 36.87], [5.31, 5.04, 35.86], [2.61, 2.48, 35.85], [1.25, 3.76, 34.59], [3.95, 3.78, 34.58], [1.23, 1.05, 34.57], [3.96, 1.04, 34.58], [2.6, 5.2, 33.3], [5.31, 2.34, 33.31], [2.7, 2.0, 32.29], [5.25, 0.13, 32.3], [1.02, 3.56, 30.92], [3.73, 3.99, 30.87], [2.6, 2.41, 30.48], [5.29, 5.13, 30.48], [4.15, 1.28, 30.01], [1.44, 0.83, 30.08], [2.51, 2.85, 28.66], [5.23, 4.69, 28.65], [2.75, 4.92, 27.56], [0.04, 2.64, 27.56], [3.99, 3.68, 26.3], [1.34, 3.83, 26.36]], "largest_force_eV_per_A": 0.05}, "notes_on_the_results": {"warnings": ["Bi₂TeO₆'s bare levels, and so the dipole, are those of its partly filled plane, and may be far from a real surface's. So may the line-up, where the crystals hardly bond.", "The joined cell has rearranged, moving an atom of F in SrZnF₄ by 2.7 Å, and another search could end elsewhere.", "The crystals have begun to react or mix, and the values include that. These atoms have lost at least half of their shortest bonds to their own crystal, and are bonded to the other: 1 F of SrZnF₄ (from Zn to Bi)."]}, "run_times": ["structure search with the learned potential PET-MAD and D3 (96 atoms): 354 s on 16 vCPUs (AMD EPYC).", "r²SCAN+rVV10 potentials and edges of a bulk crystal in our DFT code, 2 runs (12 to 18 atoms): 8 to 11 s each on 16 vCPUs (AMD EPYC, Intel Xeon).", "HSE06 band edges of a bulk crystal in our DFT code, 2 runs (12 to 18 atoms): 19 to 26 s each on 16 vCPUs (AMD EPYC, Intel Xeon).", "r²SCAN+rVV10 relaxation of a slab in our DFT code, 3 runs (42 to 96 atoms): 26 to 207 s each on 16 vCPUs (AMD EPYC, Intel Xeon).", "r²SCAN+rVV10 single point of a slab in our DFT code, 3 runs (42 to 96 atoms): 21 to 128 s each on 16 vCPUs (AMD EPYC, Intel Xeon)."]}